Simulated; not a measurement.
{"series": "W clusters on bare InP(110)", "what_changes": "the number of atoms", "about": "These values are gathered from the members' own records, and the series may have further members that aren't given here. A pair of members is compared in the methods that have both. The methods disagree on it if two put it in opposite orders, each by more than any stated margin, and it's otherwise too close to tell if one is within that margin. Signs are counted likewise. A percentage is null where the mean size is within the margin. Agreement between methods doesn't show that they're right.", "quantities": [{"quantity": "energy per atom over the bulk metal, in eV", "methods_and_checks": ["Slab DFT in our DFT code, on the lowest flat and heaped clusters that a search with learned potentials and DFT found. Each semilocal method relaxed those, and any hybrid's or VASP's values are single points. A positive binding is a gain. One that breaks or much stretches a bond of the slab counts as reacted, and is used only where no other was found, or where most clusters react. A cluster is heaped if an atom sits on top of others, or stands over 1.2 Å above one and clearly further from the slab, so an upright one counts. Any other is called flat, and can be tilted, puckered or even three-dimensional. Either may be a saddle. This method missed our own marks against measurements. In r²SCAN+rVV10, dimers' binding on metals had a median error of 47% (0.09 eV; always guessing the measured median gives 34%), too strong in 6 of 14, with the right sign in 10 of 11 changes over 0.1 eV. Lone atoms' binding, nearly all on metals, had a median error of 26% (0.53 eV; always guessing the measured median gives 15%), too strong in 21 of 26, with the right sign in 48 of 62 changes over 0.1 eV. Whether the flat cluster of six is the lower gave the observed wetting in 50 of 59 pairs, and wrongly said 'wets' in 9 and 'does not wet' in 0, while guessing that metals alone are wetted gets 50. No nitride, silica or passivated face was among these. The search can miss a form's lowest cluster, and the slab, its mesh or a sheet's cell can be too small. A search of twice the effort from another seed, on 25 random pairs whose surface mostly stays intact, ended over 0.1 eV lower for 8 of 129 structures and as much higher for 1 (by at most 1.2 eV, or 11% of that one's binding against free atoms). It found 6 forms that the first hadn't, and missed 3. With a denser mesh (and a metal one layer thicker) or a wider sheet, the binding per atom of 12 clusters of four against free atoms moved by at most 0.09 eV (2%). Heaped less flat moved by at most 0.11 eV (10% of its mean size), but for one case whose new search missed the lowest heap, by 2.0 eV."], "members": [{"member": "2 atoms", "note": "The cluster that the energies use lies wholly beneath the slab's top layer, so they say nothing of how the metal binds to this surface or wets it. The surface reacts, and a lower structure may well have been missed.", "r²SCAN+rVV10": 2.43, "PBEsol": 2.01, "rev-vdW-DF2": 1.96}, {"member": "3 atoms", "note": "The cluster that the energies use lies wholly beneath the slab's top layer, so they say nothing of how the metal binds to this surface or wets it. The surface reacts, and a lower structure may well have been missed.", "r²SCAN+rVV10": 1.99, "PBEsol": 1.69, "rev-vdW-DF2": 1.5}], "agreement": {"margin": 0.04, "all methods": {"on_each_member's_sign": {"agree": 2, "disagree": 0}, "on_each_pair's_order": {"agree": 1, "disagree": 0}}, "PBEsol against r²SCAN+rVV10": {"on_each_member's_sign": {"agree": 2, "disagree": 0}, "on_each_pair's_order": {"agree": 1, "disagree": 0}, "mean_difference": -0.36, "mean_absolute_difference_as_percent_of_the_mean_size": 16.3, "mean_absolute_difference_in_changes_between_members_as_percent_of_their_mean_size": 27.3}, "rev-vdW-DF2 against r²SCAN+rVV10": {"on_each_member's_sign": {"agree": 2, "disagree": 0}, "on_each_pair's_order": {"agree": 1, "disagree": 0}, "mean_difference": -0.48, "mean_absolute_difference_as_percent_of_the_mean_size": 21.7, "mean_absolute_difference_in_changes_between_members_as_percent_of_their_mean_size": 4.5}}}]}